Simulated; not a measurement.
{"series": "On fluorinated α-Al₂O₃(0001), with 10.2 F per nm², one Al atom takes one CO after another", "what_changes": "their number", "about": "These values are gathered from the members' own records, and the series may have further members that aren't given here. A pair of members is compared in the methods that have both. The methods disagree on it if two put it in opposite orders, each by more than any stated margin, and it's otherwise too close to tell if one is within that margin. Signs are counted likewise. A percentage is null where the mean size is within the margin. Agreement between methods doesn't show that they're right.", "quantities": [{"quantity": "the energy to take up the last ligand, in eV", "methods_and_checks": ["A model of a step in thermal atomic layer etching. Materials and reagents are varied systematically, so this pair needn't be a known or workable etch. Each value is the energy of its equation's right side less the left, so a large positive one is a very unfavourable step. What isn't in square brackets is a gas. Each gas is the one written molecule, though some would condense or form dimers, as those of Al and Ga do strongly. Plane-wave PAW DFT, with no zero-point terms. Learned potentials proposed the structures, r²SCAN+rVV10 converged them, and any other method is a single point on those. RPBE has no dispersion term, so can put a state that dispersion binds, as it does a large adsorbed molecule, far too high. This sort of step hasn't been checked against measurements on surfaces. With two or more ligands on the atom, one search alone can miss a far lower form. "], "members": [{"member": "1", "note": "[surface] + CO → [Al with 1 CO]. It starts from a rebuilt surface, 0.97 eV below the prepared one in r²SCAN+rVV10, in which the Al atom has moved 5.5 Å and has 3 F and 3 O as neighbours. With 1 CO, 1 of the surface's own F has gone to a new site, and that state's energy includes this, on which the methods can differ much. Its own record lists a doubt.", "r²SCAN+rVV10": -0.63, "HSE06-D3(BJ)": -0.63, "rev-vdW-DF2": -0.59, "RPBE": -0.39, "ωB97M-V": -0.49}, {"member": "2", "note": "[Al with 1 CO] + CO → [Al with 2 CO]. It starts from a rebuilt surface, 0.97 eV below the prepared one in r²SCAN+rVV10, in which the Al atom has moved 5.5 Å and has 3 F and 3 O as neighbours. With 1 CO, 1 of the surface's own F has gone to a new site, and that state's energy includes this, on which the methods can differ much. With 2 CO, 1 of the surface's own F has gone to a new site, and that state's energy includes this, on which the methods can differ much. By a learned potential, the surface with 2 CO on its Al atom is metastable by about 0.2 eV. Its own record lists a doubt.", "r²SCAN+rVV10": -0.03, "HSE06-D3(BJ)": 0.02, "rev-vdW-DF2": 0.01, "RPBE": 0.39, "ωB97M-V": 0.09}], "agreement": {"margin": 0.03, "all methods but RPBE": {"on_each_member's_sign": {"agree": 1, "disagree": 0, "too_close_to_tell": 1}, "on_each_pair's_order": {"agree": 1, "disagree": 0}}, "all methods": {"on_each_member's_sign": {"agree": 1, "disagree": 0, "too_close_to_tell": 1}, "on_each_pair's_order": {"agree": 1, "disagree": 0}}, "HSE06-D3(BJ) against r²SCAN+rVV10": {"on_each_member's_sign": {"agree": 1, "disagree": 0, "too_close_to_tell": 1}, "on_each_pair's_order": {"agree": 1, "disagree": 0}, "mean_difference": 0.025, "mean_absolute_difference_as_percent_of_the_mean_size": 7.6, "mean_absolute_difference_in_changes_between_members_as_percent_of_their_mean_size": 8.3}, "rev-vdW-DF2 against r²SCAN+rVV10": {"on_each_member's_sign": {"agree": 1, "disagree": 0, "too_close_to_tell": 1}, "on_each_pair's_order": {"agree": 1, "disagree": 0}, "mean_difference": 0.04, "mean_absolute_difference_as_percent_of_the_mean_size": 12.1, "mean_absolute_difference_in_changes_between_members_as_percent_of_their_mean_size": 0.0}, "ωB97M-V against r²SCAN+rVV10": {"on_each_member's_sign": {"agree": 1, "disagree": 0, "too_close_to_tell": 1}, "on_each_pair's_order": {"agree": 1, "disagree": 0}, "mean_difference": 0.13, "mean_absolute_difference_as_percent_of_the_mean_size": 39.4, "mean_absolute_difference_in_changes_between_members_as_percent_of_their_mean_size": 3.3}, "RPBE against r²SCAN+rVV10": {"on_each_member's_sign": {"agree": 1, "disagree": 0, "too_close_to_tell": 1}, "on_each_pair's_order": {"agree": 1, "disagree": 0}, "mean_difference": 0.33, "mean_absolute_difference_as_percent_of_the_mean_size": 100.0, "mean_absolute_difference_in_changes_between_members_as_percent_of_their_mean_size": 30.0}}}, {"quantity": "the energy for the atom to leave with its ligands, in eV", "methods_and_checks": ["A model of a step in thermal atomic layer etching. Materials and reagents are varied systematically, so this pair needn't be a known or workable etch. Each value is the energy of its equation's right side less the left, so a large positive one is a very unfavourable step. What isn't in square brackets is a gas. Each gas is the one written molecule, though some would condense or form dimers, as those of Al and Ga do strongly. Plane-wave PAW DFT, with no zero-point terms. Learned potentials proposed the structures, r²SCAN+rVV10 converged them, and any other method is a single point on those. RPBE has no dispersion term, so can put a state that dispersion binds, as it does a large adsorbed molecule, far too high. This sort of step hasn't been checked against measurements on surfaces. With two or more ligands on the atom, one search alone can miss a far lower form. "], "members": [{"member": "1", "note": "[Al with 1 CO] → [vacancy] + AlF₃(CO). It starts from a rebuilt surface, 0.97 eV below the prepared one in r²SCAN+rVV10, in which the Al atom has moved 5.5 Å and has 3 F and 3 O as neighbours. With 1 CO, 1 of the surface's own F has gone to a new site, and that state's energy includes this, on which the methods can differ much. Its own record lists a doubt.", "r²SCAN+rVV10": 4.34, "HSE06-D3(BJ)": 4.23, "rev-vdW-DF2": 3.83, "RPBE": 2.74, "ωB97M-V": 4.17}, {"member": "2", "note": "[Al with 2 CO] → [vacancy] + AlF₃(CO)₂. It starts from a rebuilt surface, 0.97 eV below the prepared one in r²SCAN+rVV10, in which the Al atom has moved 5.5 Å and has 3 F and 3 O as neighbours. With 2 CO, 1 of the surface's own F has gone to a new site, and that state's energy includes this, on which the methods can differ much. By a learned potential, the surface with 2 CO on its Al atom is metastable by about 0.2 eV. Its own record lists a doubt.", "r²SCAN+rVV10": 3.95, "HSE06-D3(BJ)": 3.83, "rev-vdW-DF2": 3.48, "RPBE": 2.15, "ωB97M-V": 3.73}], "agreement": {"margin": 0.03, "all methods but RPBE": {"on_each_member's_sign": {"agree": 2, "disagree": 0}, "on_each_pair's_order": {"agree": 1, "disagree": 0}}, "all methods": {"on_each_member's_sign": {"agree": 2, "disagree": 0}, "on_each_pair's_order": {"agree": 1, "disagree": 0}}, "HSE06-D3(BJ) against r²SCAN+rVV10": {"on_each_member's_sign": {"agree": 2, "disagree": 0}, "on_each_pair's_order": {"agree": 1, "disagree": 0}, "mean_difference": -0.115, "mean_absolute_difference_as_percent_of_the_mean_size": 2.8, "mean_absolute_difference_in_changes_between_members_as_percent_of_their_mean_size": 2.6}, "rev-vdW-DF2 against r²SCAN+rVV10": {"on_each_member's_sign": {"agree": 2, "disagree": 0}, "on_each_pair's_order": {"agree": 1, "disagree": 0}, "mean_difference": -0.49, "mean_absolute_difference_as_percent_of_the_mean_size": 11.8, "mean_absolute_difference_in_changes_between_members_as_percent_of_their_mean_size": 10.3}, "ωB97M-V against r²SCAN+rVV10": {"on_each_member's_sign": {"agree": 2, "disagree": 0}, "on_each_pair's_order": {"agree": 1, "disagree": 0}, "mean_difference": -0.195, "mean_absolute_difference_as_percent_of_the_mean_size": 4.7, "mean_absolute_difference_in_changes_between_members_as_percent_of_their_mean_size": 12.8}, "RPBE against r²SCAN+rVV10": {"on_each_member's_sign": {"agree": 2, "disagree": 0}, "on_each_pair's_order": {"agree": 1, "disagree": 0}, "mean_difference": -1.7, "mean_absolute_difference_as_percent_of_the_mean_size": 41.0, "mean_absolute_difference_in_changes_between_members_as_percent_of_their_mean_size": 51.3}}}, {"quantity": "the energy of the whole removal from this site, in eV", "methods_and_checks": ["A model of a step in thermal atomic layer etching. Materials and reagents are varied systematically, so this pair needn't be a known or workable etch. Each value is the energy of its equation's right side less the left, so a large positive one is a very unfavourable step. What isn't in square brackets is a gas. Each gas is the one written molecule, though some would condense or form dimers, as those of Al and Ga do strongly. Plane-wave PAW DFT, with no zero-point terms. Learned potentials proposed the structures, r²SCAN+rVV10 converged them, and any other method is a single point on those. RPBE has no dispersion term, so can put a state that dispersion binds, as it does a large adsorbed molecule, far too high. This sort of step hasn't been checked against measurements on surfaces. With two or more ligands on the atom, one search alone can miss a far lower form. "], "members": [{"member": "1", "note": "[surface] + CO → [vacancy] + AlF₃(CO). It starts from a rebuilt surface, 0.97 eV below the prepared one in r²SCAN+rVV10, in which the Al atom has moved 5.5 Å and has 3 F and 3 O as neighbours. Its own record lists a doubt.", "r²SCAN+rVV10": 3.71, "HSE06-D3(BJ)": 3.6, "rev-vdW-DF2": 3.25, "RPBE": 2.35, "ωB97M-V": 3.68}, {"member": "2", "note": "[surface] + 2 CO → [vacancy] + AlF₃(CO)₂. It starts from a rebuilt surface, 0.97 eV below the prepared one in r²SCAN+rVV10, in which the Al atom has moved 5.5 Å and has 3 F and 3 O as neighbours. Its own record lists a doubt.", "r²SCAN+rVV10": 3.29, "HSE06-D3(BJ)": 3.22, "rev-vdW-DF2": 2.9, "RPBE": 2.15, "ωB97M-V": 3.33}], "agreement": {"margin": 0.03, "all methods but RPBE": {"on_each_member's_sign": {"agree": 2, "disagree": 0}, "on_each_pair's_order": {"agree": 1, "disagree": 0}}, "all methods": {"on_each_member's_sign": {"agree": 2, "disagree": 0}, "on_each_pair's_order": {"agree": 1, "disagree": 0}}, "HSE06-D3(BJ) against r²SCAN+rVV10": {"on_each_member's_sign": {"agree": 2, "disagree": 0}, "on_each_pair's_order": {"agree": 1, "disagree": 0}, "mean_difference": -0.09, "mean_absolute_difference_as_percent_of_the_mean_size": 2.6, "mean_absolute_difference_in_changes_between_members_as_percent_of_their_mean_size": 9.5}, "rev-vdW-DF2 against r²SCAN+rVV10": {"on_each_member's_sign": {"agree": 2, "disagree": 0}, "on_each_pair's_order": {"agree": 1, "disagree": 0}, "mean_difference": -0.425, "mean_absolute_difference_as_percent_of_the_mean_size": 12.1, "mean_absolute_difference_in_changes_between_members_as_percent_of_their_mean_size": 16.7}, "ωB97M-V against r²SCAN+rVV10": {"on_each_member's_sign": {"agree": 2, "disagree": 0}, "on_each_pair's_order": {"agree": 1, "disagree": 0}, "mean_difference": 0.005, "mean_absolute_difference_as_percent_of_the_mean_size": 1.0, "mean_absolute_difference_in_changes_between_members_as_percent_of_their_mean_size": 16.7}, "RPBE against r²SCAN+rVV10": {"on_each_member's_sign": {"agree": 2, "disagree": 0}, "on_each_pair's_order": {"agree": 1, "disagree": 0}, "mean_difference": -1.25, "mean_absolute_difference_as_percent_of_the_mean_size": 35.7, "mean_absolute_difference_in_changes_between_members_as_percent_of_their_mean_size": 52.4}}}]}